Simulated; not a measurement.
{"material": "R-3 ZnGeO₃(0001) on P4₂/nmc ZrO₂(001)", "family": "junctions of semiconductors and insulators", "design": {"substrate": "ZrO2 P4_2/nmc", "film": "ZnGeO3", "fit": 1}, "method": "One abrupt interface between two stoichiometric slabs in vacuum, at 0 K, with the film strained to the substrate. Indices are on the axes of each space group's standard setting. Each crystal was relaxed beforehand in r²SCAN+rVV10 in VASP. The learned potential PET-MAD ranked its faces and endings, and with D3 chose the arrangement, and but for magnetic metals and some other magnets set the film's thinning and inner displacements and each slab's far face, which DFT holds as they are. r²SCAN+rVV10 in our DFT code (PAW, 480 eV, dipole correction) relaxed up to 6 Å on each side of the interface, and the same atoms of each slab alone, for up to three pairs of endings. The values are those of the pair with the highest work of separation less the cost of its two cuts, which is the potential's less what the bare slabs gain in DFT. Band edges are those of the unstrained bulk crystals in HSE06, plus any spin–orbit shift from r²SCAN in VASP, lined up by the atoms' potentials in each slab's middle, and followed to the interface along any field there.", "check_against_measurements": {"summary": "The valence offsets were compared with published measurements on 103 pairs, whatever face was measured, and the conduction offsets on 40, many of them derived from measured gaps. They were 0.91 and 0.93 eV off (root mean square). Half of the valence offsets were within 0.38 eV, but 19 missed by over 1 eV, and the worst by 3.9 eV. Sorted afterwards, those with a face that is said to be made neutral by a partly filled plane, or with a warning of a field, did no better than predicting no change, and those with a gap of over 6 eV were about 1.2 eV off. The work and the dipole are unchecked. About a fifth of the library was added after this comparison: most of its magnets, ordered alloys and semimetals, every crystal of over 24 atoms, and those with Pr, Nd or a noble gas.", "properties": {"valence offset": {"bar": "missed, with a mean error in a change of 0.92 eV, against a bar of 0.35 and 1.76 for predicting no change", "least_change_taken_as_resolved": "0.95 eV"}, "conduction offset": {"bar": "missed, with a mean error in a change of 0.70 eV, against a bar of 0.35 and 1.42 for predicting no change", "least_change_taken_as_resolved": "0.95 eV"}}}, "known_limit": "Our DFT code often warns that a k-mesh, which is shifted off Γ, lacks the crystal's symmetry. For 107 bulk crystals with that warning, the HSE06 gaps were within 0.1 eV of VASP's. Its effect on the slabs is untested.", "warnings": ["Nothing tests how far the two crystals would react in time, or whether this interface could be grown. Other faces, endings or oxygen contents can give very different values."], "substrate": {"formula": "ZrO2", "space_group": "P4_2/nmc", "lattice_lengths_A": [3.596, 3.596, 5.201], "face": "(001)", "cells_in_the_ending": 1, "outer_planes_before_relaxing": "O, Zr at 1.0 Å, O at 2.1 Å, O at 2.6 Å", "on_the_relaxed_bare_face": "each element's outermost atom lies at a depth of 0.0 Å for O and 0.9 Å for Zr", "hse06_gap_eV": 5.69, "r2scan_rvv10_gap_without_spin_orbit_coupling_eV": 4.58, "spin_orbit_coupling_included": true, "bare_ionisation_energy_eV": 8.9, "bare_electron_affinity_eV": 3.21}, "film": {"formula": "ZnGeO3", "space_group": "R-3", "lattice_lengths_A": [4.965, 4.965, 13.788], "face": "(0001)", "cells_in_the_ending": 1, "outer_planes_before_relaxing": "Zn, O₃ at 0.8 Å, Ge₂ at 1.8 Å, O₃ at 2.9 Å", "on_the_relaxed_bare_face": "each element's outermost atom lies at a depth of 0.0 Å for Zn, 0.3 Å for O and 1.2 Å for Ge", "note": "The lattice lengths are the unstrained crystal's, and the bare levels the strained film's.", "hse06_gap_eV": 4.46, "r2scan_rvv10_gap_without_spin_orbit_coupling_eV": 3.2, "spin_orbit_coupling_included": true, "bare_ionisation_energy_eV": 7.75, "bare_electron_affinity_eV": 3.29}, "fit": "3 cells of ZnGeO₃(0001) on 5 of ZrO₂(001), with [1-210] along [110], in 64.7 Å² and 225 atoms; the film is strained by +2.4% and −1.5% in the plane and −0.2% along its normal", "values": {"valence_offset_eV": 1.13, "conduction_offset_eV": -0.1, "work_of_separation_J_per_m2": 0.72, "shortest_distance_across_A": 1.98, "interface_dipole_eV": -0.02, "alignment": "between types I and II, as the two conduction edges are nearly level"}, "standard_errors": {}, "definitions": {"valence_offset_eV": "The film's valence edge less the substrate's.", "conduction_offset_eV": "The film's conduction edge less the substrate's.", "work_of_separation_J_per_m2": "The energy to part the interface into two relaxed slabs, with the film still strained.", "shortest_distance_across_A": "The shortest distance between an atom of the substrate and one of the film.", "interface_dipole_eV": "How far joining raises the film's levels against the substrate's, from where a common vacuum level puts them."}, "search": ["the learned potential PET-MAD, with D3's dispersion, relaxed 32 placings, and has a work of separation of 0.71 J/m² for this one", "ZrO₂ ends, before relaxing and in one cell of its face, in O, Zr at 1.0 Å, O at 2.1 Å, O at 2.6 Å", "ZnGeO₃ ends, before relaxing and in one cell of its face, in Zn, O₃ at 0.8 Å, Ge₂ at 1.8 Å, O₃ at 2.9 Å"], "other_endings": [], "bonding": "shortest distance across 1.98 Å (Zn–O, the film's atom first); contacts within 1.17 times their covalent radii and 0.7 Å of both atoms' shortest: Zn–O 3.1 per nm² at 1.98–1.99 Å, O–Zr 1.5 per nm² at 2.30 Å", "structure": {"cell_A": [[3.596, 3.596, 0.0], [-10.788, 7.192, 0.0], [0.0, 0.0, 50.4]], "symbols": "O Zr O O Zr O O Zr O O Zr O O Zr O O Zr O O Zr O O Zr O O Zr O O Zr O O Zr O O Zr O O Zr O O Zr O O Zr O O Zr O O Zr O O Zr O O Zr O O Zr O O Zr O O Zr O O Zr O O Zr O O Zr O O Zr O O Zr O O Zr O O Zr O O Zr O O Zr O O Zr O O Zr O O Zr O O Zr O Zn O O O Ge Ge O O O Zn Zn O O O Ge Ge O O O Zn Zn O O O Ge Ge O O O Zn Zn O O O Ge Ge O O O Zn Zn O O O Ge Ge O O O Zn Zn O O O Ge Ge O O O Zn Zn O O O Ge Ge O O O Zn Zn O O O Ge Ge O O O Zn Zn O O O Ge Ge O O O Zn Zn O O O Ge Ge O O O Zn Zn O O O Ge Ge O O O Zn Zn O O O Ge Ge O O O Zn", "substrate_atoms": 105, "positions_from_the_learned_potential_A": [[-5.41, 7.2, 7.1], [-5.41, 9.0, 8.05], [-7.21, 9.0, 8.99], [-5.41, 7.2, 9.72], [-7.21, 7.19, 10.69], [-7.2, 8.99, 11.69], [-5.4, 7.19, 12.3], [-5.39, 8.99, 13.31], [-7.19, 8.99, 14.35], [-5.39, 7.19, 14.87], [-7.19, 7.19, 15.91], [-7.19, 8.99, 16.95], [-5.39, 7.19, 17.47], [-5.39, 8.99, 18.51], [-7.21, 8.94, 19.53], [-5.29, 7.35, 20.21], [-7.17, 7.26, 21.06], [-7.45, 8.93, 22.12], [-4.95, 7.55, 23.23], [-5.15, 9.05, 24.59], [-7.26, 9.24, 24.81], [-1.82, 3.6, 7.1], [-1.81, 5.4, 8.05], [-3.61, 5.4, 8.99], [-1.81, 3.6, 9.72], [-3.61, 3.6, 10.69], [-3.6, 5.4, 11.69], [-1.8, 3.6, 12.3], [-1.8, 5.39, 13.31], [-3.6, 5.39, 14.35], [-1.8, 3.6, 14.87], [-3.6, 3.6, 15.91], [-3.6, 5.39, 16.95], [-1.8, 3.6, 17.47], [-1.8, 5.39, 18.51], [-3.62, 5.22, 19.48], [-1.73, 3.6, 20.11], [-3.59, 3.63, 21.06], [-3.48, 5.52, 22.03], [-1.77, 3.53, 22.74], [-1.67, 5.4, 23.6], [-3.33, 5.29, 24.65], [-1.82, 7.2, 7.1], [-5.41, 5.4, 8.05], [-7.21, 5.4, 8.99], [-1.81, 7.2, 9.72], [-3.61, 7.19, 10.69], [-7.2, 5.4, 11.69], [-1.8, 7.19, 12.3], [-5.39, 5.39, 13.31], [-7.19, 5.39, 14.35], [-1.8, 7.19, 14.87], [-3.6, 7.19, 15.91], [-7.19, 5.39, 16.95], [-1.8, 7.19, 17.47], [-5.39, 5.39, 18.51], [-7.16, 5.52, 19.54], [-1.87, 7.17, 20.11], [-3.51, 7.45, 21.26], [-6.64, 5.64, 22.1], [-5.17, 3.66, 22.77], [-5.05, 5.54, 23.66], [-6.67, 5.47, 24.85], [-9.01, 7.2, 7.1], [1.78, 1.8, 8.05], [-0.02, 1.81, 8.99], [-9.01, 7.2, 9.72], [3.58, 3.6, 10.69], [-0.01, 1.8, 11.69], [-8.99, 7.19, 12.3], [1.8, 1.8, 13.31], [0.0, 1.8, 14.35], [-8.99, 7.19, 14.87], [0.0, 0.0, 15.91], [0.0, 1.8, 16.95], [-8.99, 7.19, 17.47], [1.8, 1.8, 18.51], [0.0, 1.74, 19.54], [-9.03, 7.09, 20.24], [3.5, 3.52, 21.14], [0.19, 1.69, 22.11], [-8.83, 6.98, 23.37], [-9.02, 8.96, 23.79], [-0.06, 1.9, 24.67], [1.78, 3.6, 7.1], [-1.81, 1.8, 8.05], [-0.02, 5.4, 8.99], [1.78, 3.6, 9.72], [-0.02, 3.6, 10.69], [-0.01, 5.4, 11.69], [1.8, 3.6, 12.3], [-1.8, 1.8, 13.31], [-0.0, 5.39, 14.35], [1.8, 3.6, 14.87], [0.0, 3.6, 15.91], [-0.0, 5.39, 16.95], [1.8, 3.6, 17.47], [-1.8, 1.8, 18.51], [0.01, 5.5, 19.52], [1.76, 3.58, 20.09], [0.0, 3.51, 21.16], [0.02, 5.36, 22.06], [1.8, 3.62, 22.81], [-1.84, 1.78, 23.78], [-0.03, 5.13, 24.73], [-1.32, 4.21, 43.3], [-3.13, 4.64, 43.03], [-2.13, 7.18, 43.03], [-4.77, 6.71, 43.03], [-4.15, 3.39, 42.08], [-3.34, 6.16, 41.92], [-4.4, 4.89, 40.93], [-1.74, 5.92, 40.95], [-2.71, 2.88, 40.9], [-1.35, 4.16, 40.12], [-4.05, 3.35, 39.2], [-2.22, 7.43, 38.42], [-4.89, 6.34, 38.43], [-2.69, 4.63, 38.44], [-3.28, 6.14, 37.52], [-1.26, 4.12, 37.23], [-3.52, 7.63, 36.32], [-4.45, 5.12, 36.32], [-1.86, 5.64, 36.31], [-4.1, 3.33, 35.55], [-3.25, 6.14, 34.61], [-0.22, 5.43, 33.84], [-2.9, 4.35, 33.84], [-5.48, 3.83, 33.85], [-6.08, 5.34, 32.93], [-4.06, 3.32, 32.64], [-1.53, 5.63, 31.74], [-2.45, 3.12, 31.74], [-4.66, 4.84, 31.72], [-3.28, 6.11, 30.95], [-1.17, 4.11, 30.01], [-2.93, 4.58, 29.26], [-2.0, 7.11, 29.23], [-4.62, 6.59, 29.28], [-3.98, 3.3, 28.24], [-3.16, 6.05, 28.09], [-4.24, 4.82, 27.21], [-1.59, 5.87, 27.15], [-2.46, 2.8, 27.15], [-6.01, 5.22, 26.68], [-7.31, 10.21, 43.3], [1.66, 3.44, 43.03], [-0.93, 2.39, 43.03], [0.02, 5.51, 43.03], [0.64, 2.19, 42.08], [1.46, 4.96, 41.92], [0.39, 3.69, 40.93], [-0.54, 1.13, 40.95], [-8.7, 8.87, 40.9], [-7.35, 10.15, 40.12], [0.74, 2.15, 39.2], [-1.02, 2.64, 38.42], [-0.1, 5.14, 38.43], [2.11, 3.43, 38.44], [1.51, 4.95, 37.52], [-7.26, 10.12, 37.23], [-2.33, 2.84, 36.32], [0.35, 3.92, 36.32], [-0.66, 0.85, 36.31], [0.7, 2.13, 35.55], [1.55, 4.94, 34.61], [-9.81, 7.83, 33.84], [1.9, 3.15, 33.84], [-0.69, 2.63, 33.85], [-1.28, 4.15, 32.93], [0.73, 2.12, 32.64], [-0.33, 0.84, 31.74], [-8.44, 9.12, 31.74], [0.14, 3.64, 31.72], [1.51, 4.92, 30.97], [-7.17, 10.1, 30.01], [1.85, 3.37, 29.31], [-0.78, 2.32, 29.28], [0.19, 5.4, 29.25], [0.81, 2.1, 28.3], [1.64, 4.88, 28.12], [0.64, 3.62, 27.19], [-0.38, 1.01, 27.26], [-8.59, 8.75, 27.16], [-1.1, 4.1, 26.61], [-6.11, 5.41, 43.3], [-7.93, 5.84, 43.03], [-6.93, 8.38, 43.03], [-9.57, 7.9, 43.03], [-5.35, 8.18, 42.08], [-8.13, 7.36, 41.92], [-5.6, 9.68, 40.93], [-6.53, 7.12, 40.95], [-3.91, 7.67, 40.9], [-6.15, 5.36, 40.12], [-5.25, 8.14, 39.2], [-7.01, 8.63, 38.42], [-9.69, 7.54, 38.43], [-7.48, 5.82, 38.44], [-8.07, 7.34, 37.52], [-6.06, 5.32, 37.23], [-8.32, 8.83, 36.32], [-9.24, 6.32, 36.32], [-6.65, 6.84, 36.31], [-5.29, 8.12, 35.55], [-8.04, 7.34, 34.61], [-5.01, 6.63, 33.84], [-7.69, 5.54, 33.84], [-6.68, 8.62, 33.85], [-7.28, 10.14, 32.93], [-5.26, 8.12, 32.64], [-6.32, 6.83, 31.74], [-3.65, 7.92, 31.74], [-5.86, 9.64, 31.72], [-8.09, 7.33, 30.96], [-5.97, 5.29, 30.0], [-7.73, 5.76, 29.12], [-6.76, 8.36, 29.16], [-9.36, 7.74, 29.27], [-5.18, 8.05, 28.23], [-7.95, 7.28, 28.03], [-8.93, 6.02, 26.87], [-6.36, 7.1, 27.11], [-3.77, 7.51, 27.12], [-7.28, 10.06, 26.6]], "relaxed_positions_A": [[-5.41, 7.2, 7.1], [-5.41, 9.0, 8.05], [-7.21, 9.0, 8.99], [-5.41, 7.2, 9.72], [-7.21, 7.19, 10.69], [-7.2, 8.99, 11.69], [-5.4, 7.19, 12.3], [-5.39, 8.99, 13.31], [-7.19, 8.99, 14.35], [-5.39, 7.19, 14.87], [-7.19, 7.19, 15.91], [-7.19, 8.99, 16.95], [-5.39, 7.19, 17.47], [-5.39, 8.99, 18.51], [-7.21, 8.94, 19.52], [-5.28, 7.35, 20.2], [-7.17, 7.26, 21.06], [-7.43, 8.94, 22.11], [-4.93, 7.55, 23.23], [-5.15, 9.05, 24.62], [-7.25, 9.25, 24.8], [-1.82, 3.6, 7.1], [-1.81, 5.4, 8.05], [-3.61, 5.4, 8.99], [-1.81, 3.6, 9.72], [-3.61, 3.6, 10.69], [-3.6, 5.4, 11.69], [-1.8, 3.6, 12.3], [-1.8, 5.39, 13.31], [-3.6, 5.39, 14.35], [-1.8, 3.6, 14.87], [-3.6, 3.6, 15.91], [-3.6, 5.39, 16.95], [-1.8, 3.6, 17.47], [-1.8, 5.39, 18.51], [-3.61, 5.23, 19.48], [-1.74, 3.59, 20.1], [-3.59, 3.63, 21.06], [-3.48, 5.53, 22.02], [-1.76, 3.54, 22.73], [-1.66, 5.41, 23.6], [-3.32, 5.29, 24.64], [-1.82, 7.2, 7.1], [-5.41, 5.4, 8.05], [-7.21, 5.4, 8.99], [-1.81, 7.2, 9.72], [-3.61, 7.19, 10.69], [-7.2, 5.4, 11.69], [-1.8, 7.19, 12.3], [-5.39, 5.39, 13.31], [-7.19, 5.39, 14.35], [-1.8, 7.19, 14.87], [-3.6, 7.19, 15.91], [-7.19, 5.39, 16.95], [-1.8, 7.19, 17.47], [-5.39, 5.39, 18.51], [-7.16, 5.52, 19.54], [-1.86, 7.18, 20.11], [-3.5, 7.45, 21.27], [-6.63, 5.64, 22.09], [-5.17, 3.67, 22.77], [-5.04, 5.54, 23.66], [-6.66, 5.47, 24.84], [-9.01, 7.2, 7.1], [1.78, 1.8, 8.05], [-0.02, 1.81, 8.99], [-9.01, 7.2, 9.72], [3.58, 3.6, 10.69], [-0.01, 1.8, 11.69], [-8.99, 7.19, 12.3], [1.8, 1.8, 13.31], [0.0, 1.8, 14.35], [-8.99, 7.19, 14.87], [0.0, 0.0, 15.91], [0.0, 1.8, 16.95], [-8.99, 7.19, 17.47], [1.8, 1.8, 18.51], [0.0, 1.74, 19.53], [-9.03, 7.1, 20.23], [3.5, 3.52, 21.14], [0.19, 1.69, 22.1], [-8.81, 6.98, 23.39], [-9.0, 8.96, 23.8], [-0.05, 1.89, 24.65], [1.78, 3.6, 7.1], [-1.81, 1.8, 8.05], [-0.02, 5.4, 8.99], [1.78, 3.6, 9.72], [-0.02, 3.6, 10.69], [-0.01, 5.4, 11.69], [1.8, 3.6, 12.3], [-1.8, 1.8, 13.31], [0.0, 5.39, 14.35], [1.8, 3.6, 14.87], [0.0, 3.6, 15.91], [0.0, 5.39, 16.95], [1.8, 3.6, 17.47], [-1.8, 1.8, 18.51], [0.01, 5.48, 19.51], [1.77, 3.58, 20.08], [-0.0, 3.52, 21.16], [0.03, 5.37, 22.05], [1.8, 3.61, 22.8], [-1.82, 1.78, 23.77], [-0.01, 5.14, 24.71], [-1.32, 4.22, 43.28], [-3.13, 4.64, 43.01], [-2.13, 7.19, 43.01], [-4.77, 6.71, 43.02], [-4.16, 3.39, 42.06], [-3.34, 6.17, 41.9], [-4.41, 4.89, 40.91], [-1.74, 5.93, 40.93], [-2.71, 2.89, 40.89], [-1.36, 4.16, 40.1], [-4.05, 3.35, 39.19], [-2.22, 7.44, 38.41], [-4.9, 6.35, 38.41], [-2.69, 4.63, 38.42], [-3.28, 6.15, 37.51], [-1.27, 4.13, 37.21], [-3.53, 7.64, 36.31], [-4.45, 5.13, 36.31], [-1.86, 5.65, 36.29], [-4.1, 3.33, 35.54], [-3.25, 6.15, 34.6], [-0.22, 5.44, 33.82], [-2.9, 4.35, 33.82], [-5.49, 3.83, 33.84], [-6.08, 5.35, 32.92], [-4.06, 3.33, 32.62], [-1.53, 5.64, 31.72], [-2.45, 3.13, 31.72], [-4.66, 4.85, 31.71], [-3.28, 6.12, 30.95], [-1.18, 4.11, 30.01], [-2.94, 4.57, 29.25], [-2.01, 7.1, 29.21], [-4.63, 6.58, 29.26], [-3.98, 3.3, 28.23], [-3.17, 6.04, 28.08], [-4.24, 4.81, 27.18], [-1.59, 5.87, 27.13], [-2.48, 2.79, 27.14], [-6.02, 5.23, 26.71], [-7.31, 10.21, 43.28], [1.66, 3.45, 43.01], [-0.94, 2.4, 43.01], [0.02, 5.51, 43.02], [0.64, 2.19, 42.06], [1.46, 4.97, 41.9], [0.39, 3.7, 40.91], [-0.54, 1.14, 40.93], [-8.7, 8.88, 40.89], [-7.35, 10.16, 40.1], [0.74, 2.15, 39.19], [-1.02, 2.64, 38.41], [-0.1, 5.15, 38.41], [2.1, 3.43, 38.42], [1.51, 4.95, 37.51], [-7.26, 10.12, 37.21], [-2.33, 2.84, 36.31], [0.35, 3.93, 36.31], [-0.66, 0.85, 36.29], [0.7, 2.13, 35.54], [1.55, 4.95, 34.6], [-9.81, 7.84, 33.82], [1.9, 3.15, 33.82], [-0.69, 2.63, 33.84], [-1.28, 4.15, 32.92], [0.73, 2.13, 32.62], [-0.33, 0.84, 31.72], [-8.44, 9.12, 31.72], [0.14, 3.65, 31.71], [1.5, 4.92, 30.98], [-7.17, 10.1, 30.0], [1.84, 3.37, 29.29], [-0.77, 2.31, 29.27], [0.18, 5.4, 29.24], [0.81, 2.09, 28.28], [1.64, 4.88, 28.12], [0.65, 3.61, 27.17], [-0.38, 1.02, 27.24], [-8.59, 8.74, 27.13], [-1.11, 4.08, 26.68], [-6.11, 5.42, 43.28], [-7.93, 5.84, 43.01], [-6.93, 8.39, 43.01], [-9.57, 7.91, 43.02], [-5.35, 8.19, 42.06], [-8.13, 7.37, 41.9], [-5.6, 9.69, 40.91], [-6.54, 7.13, 40.93], [-3.91, 7.68, 40.89], [-6.15, 5.36, 40.1], [-5.25, 8.15, 39.19], [-7.01, 8.64, 38.41], [-9.69, 7.55, 38.41], [-7.48, 5.83, 38.42], [-8.08, 7.35, 37.51], [-6.06, 5.33, 37.21], [-8.32, 8.84, 36.31], [-9.24, 6.32, 36.31], [-6.66, 6.84, 36.29], [-5.3, 8.13, 35.54], [-8.04, 7.34, 34.6], [-5.02, 6.64, 33.82], [-7.69, 5.55, 33.82], [-6.69, 8.63, 33.84], [-7.28, 10.15, 32.92], [-5.26, 8.12, 32.62], [-6.32, 6.84, 31.72], [-3.65, 7.92, 31.72], [-5.86, 9.64, 31.71], [-8.1, 7.34, 30.97], [-5.98, 5.28, 30.0], [-7.73, 5.76, 29.09], [-6.76, 8.35, 29.14], [-9.36, 7.73, 29.25], [-5.17, 8.05, 28.22], [-7.95, 7.29, 28.02], [-8.92, 6.02, 26.83], [-6.36, 7.11, 27.08], [-3.78, 7.5, 27.1], [-7.28, 10.06, 26.62]], "largest_force_eV_per_A": 0.079}, "run_times": ["structure search with the learned potential PET-MAD and D3 (225 atoms): 1,338 s on 16 vCPUs (AMD EPYC).", "r²SCAN+rVV10 potentials and edges of a bulk crystal in our DFT code, 2 runs (6 to 10 atoms): 4 to 5 s each on 16 vCPUs (AMD EPYC).", "HSE06 band edges of a bulk crystal in our DFT code, 2 runs (6 to 10 atoms): 6 to 26 s each on 16 vCPUs (AMD EPYC, Intel Xeon).", "r²SCAN+rVV10 relaxation of a slab in our DFT code, 3 runs (105 to 225 atoms): 54 to 837 s each on 16 vCPUs (AMD EPYC).", "r²SCAN+rVV10 single point of a slab in our DFT code, 3 runs (105 to 225 atoms): 43 to 275 s each on 16 vCPUs (AMD EPYC)."]}